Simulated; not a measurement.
{"material": "Cmc2₁ BaZnF₄(010) on Fd-3m MgAl₂O₄(110)", "family": "junctions of semiconductors and insulators", "design": {"substrate": "MgAl2O4", "film": "BaZnF4", "fit": 1}, "method": "One abrupt interface between two stoichiometric slabs in vacuum, at 0 K, with the film strained to the substrate. Indices are on the axes of each space group's standard setting. Each crystal was relaxed beforehand in r²SCAN+rVV10 in VASP. The learned potential PET-MAD ranked its faces and endings, and with D3 chose the arrangement, and but for magnetic metals and some other magnets set the film's thinning and inner displacements and each slab's far face, which DFT holds as they are. r²SCAN+rVV10 in our DFT code (PAW, 480 eV, dipole correction) relaxed up to 6 Å on each side of the interface, and the same atoms of each slab alone, for up to three pairs of endings. The values are those of the pair with the highest work of separation less the cost of its two cuts, which is the potential's less what the bare slabs gain in DFT. Band edges are those of the unstrained bulk crystals in HSE06, plus any spin–orbit shift from r²SCAN in VASP, lined up by the atoms' potentials in each slab's middle, and followed to the interface along any field there.", "check_against_measurements": {"summary": "The valence offsets were compared with published measurements on 103 pairs, whatever face was measured, and the conduction offsets on 40, many of them derived from measured gaps. They were 0.91 and 0.93 eV off (root mean square). Half of the valence offsets were within 0.38 eV, but 19 missed by over 1 eV, and the worst by 3.9 eV. Sorted afterwards, those with a face that is said to be made neutral by a partly filled plane, or with a warning of a field, did no better than predicting no change, and those with a gap of over 6 eV were about 1.2 eV off. The work and the dipole are unchecked. About a fifth of the library was added after this comparison: most of its magnets, ordered alloys and semimetals, every crystal of over 24 atoms, and those with Pr, Nd or a noble gas.", "properties": {"valence offset": {"bar": "missed, with a mean error in a change of 0.92 eV, against a bar of 0.35 and 1.76 for predicting no change", "least_change_taken_as_resolved": "0.95 eV"}, "conduction offset": {"bar": "missed, with a mean error in a change of 0.70 eV, against a bar of 0.35 and 1.42 for predicting no change", "least_change_taken_as_resolved": "0.95 eV"}}}, "known_limit": "Our DFT code often warns that a k-mesh, which is shifted off Γ, lacks the crystal's symmetry. For 107 bulk crystals with that warning, the HSE06 gaps were within 0.1 eV of VASP's. Its effect on the slabs is untested.", "warnings": ["Nothing tests how far the two crystals would react in time, or whether this interface could be grown. Other faces, endings or oxygen contents can give very different values."], "caution": "Some of these results are doubtful; see the notes after them.", "substrate": {"formula": "MgAl2O4", "space_group": "Fd-3m", "lattice_lengths_A": [8.062, 8.062, 8.062], "face": "(110)", "cells_in_the_ending": 1, "outer_planes_before_relaxing": "AlO, O at 0.3 Å, Mg₂Al₂O₄ at 1.6 Å, Al₂O₂ at 2.9 Å (the cut goes through a plane of Al₂O₂, and leaves it partly filled, with AlO)", "on_the_relaxed_bare_face": "each element's outermost atom lies at a depth of 0.0 Å for O, 0.3 Å for Al and 1.2 Å for Mg", "hse06_gap_eV": 7.27, "r2scan_rvv10_gap_without_spin_orbit_coupling_eV": 6.22, "spin_orbit_coupling_included": false, "bare_ionisation_energy_eV": 8.0, "bare_electron_affinity_eV": 0.73}, "film": {"formula": "BaZnF4", "space_group": "Cmc2_1", "lattice_lengths_A": [4.213, 14.326, 5.765], "face": "(010)", "cells_in_the_ending": 1, "outer_planes_before_relaxing": "F, F at 0.4 Å, Ba at 0.8 Å, ZnF at 1.7 Å", "on_the_relaxed_bare_face": "each element's outermost atom lies at a depth of 0.0 Å for F, 0.9 Å for Ba and 1.5 Å for Zn", "note": "The lattice lengths are the unstrained crystal's, and the bare levels the strained film's.", "hse06_gap_eV": 7.17, "r2scan_rvv10_gap_without_spin_orbit_coupling_eV": 5.39, "spin_orbit_coupling_included": true, "bare_ionisation_energy_eV": 9.34, "bare_electron_affinity_eV": 2.17}, "fit": "2 cells of BaZnF₄(010) on 1 of MgAl₂O₄(110), with [001] along [1-10], in 46.0 Å² and 170 atoms; the film is strained by −1.1% and −4.3% in the plane and +3.1% along its normal", "values": {"valence_offset_eV": -2.16, "conduction_offset_eV": -2.27, "work_of_separation_J_per_m2": 0.98, "shortest_distance_across_A": 1.82, "interface_dipole_eV": -0.83, "alignment": "staggered (type II), with the lower conduction edge in BaZnF₄ and the higher valence edge in MgAl₂O₄"}, "standard_errors": {}, "definitions": {"valence_offset_eV": "The film's valence edge less the substrate's.", "conduction_offset_eV": "The film's conduction edge less the substrate's.", "work_of_separation_J_per_m2": "The energy to part the interface into two relaxed slabs, with the film still strained.", "shortest_distance_across_A": "The shortest distance between an atom of the substrate and one of the film.", "interface_dipole_eV": "How far joining raises the film's levels against the substrate's, from where a common vacuum level puts them."}, "search": ["the learned potential PET-MAD, with D3's dispersion, relaxed 32 placings, and has a work of separation of 1.08 J/m² for this one", "MgAl₂O₄ ends, before relaxing and in one cell of its face, in AlO, O at 0.3 Å, Mg₂Al₂O₄ at 1.6 Å, Al₂O₂ at 2.9 Å (the cut goes through a plane of Al₂O₂, and leaves it partly filled, with AlO)", "BaZnF₄ ends, before relaxing and in one cell of its face, in F, F at 0.4 Å, Ba at 0.8 Å, ZnF at 1.7 Å"], "other_endings": [], "bonding": "shortest distance across 1.82 Å (F–Al, the film's atom first); contacts within 1.17 times their covalent radii and 0.7 Å of both atoms' shortest: F–Al 2.2 per nm² at 1.82 Å, Ba–O 4.4 per nm² at 2.59–2.63 Å", "structure": {"cell_A": [[5.7, 0.0, 0.0], [0.0, 8.062, 0.0], [0.0, 0.0, 56.0]], "symbols": "O Al O Mg Mg Al Al O O O O O O Al Al O O Mg Mg Al Al O O O O O O Al Al O O Mg Mg Al Al O O O O O O Al Al O O Mg Mg Al Al O O O O O O Al Al O O Mg Mg Al Al O O O O O O Al Al O O Mg Mg Al Al O O O O O O Al Al O O Mg Mg Al Al O O O O O Al O F F Ba Zn F F F F Zn Ba F F F F Ba Zn F F F F Zn Ba F F F F Ba Zn F F F F Zn Ba F F F F Ba Zn F F F F Zn Ba F F F F Ba Zn F F F F Zn Ba F F F F Ba Zn F F F F Zn Ba F F", "substrate_atoms": 98, "positions_from_the_learned_potential_A": [[3.7, 4.55, 7.07], [3.01, 3.0, 7.41], [2.93, 1.2, 7.28], [2.95, 5.98, 8.27], [5.48, 4.13, 8.33], [1.57, 0.89, 8.55], [4.17, 0.88, 8.69], [4.21, 2.74, 8.74], [4.38, 7.2, 8.59], [1.48, 2.97, 8.34], [1.4, 7.17, 8.48], [2.78, 1.15, 9.9], [0.07, 0.91, 9.61], [0.06, 6.99, 9.77], [2.87, 3.04, 10.04], [2.86, 4.9, 10.02], [0.0, 5.12, 9.99], [0.01, 1.99, 11.28], [2.85, 7.97, 11.38], [4.29, 5.06, 11.32], [1.42, 5.05, 11.3], [1.26, 6.92, 11.31], [1.56, 3.14, 11.34], [4.46, 6.94, 11.33], [4.14, 3.13, 11.39], [5.7, 5.15, 12.59], [2.85, 4.93, 12.59], [2.85, 3.02, 12.74], [5.7, 7.05, 12.74], [0.0, 0.9, 12.9], [2.85, 1.12, 12.9], [2.85, 6.05, 14.17], [5.7, 4.03, 14.17], [1.43, 1.01, 14.17], [4.28, 1.01, 14.17], [4.12, 2.91, 14.17], [4.43, 7.16, 14.17], [1.58, 2.91, 14.17], [1.27, 7.16, 14.17], [2.85, 1.12, 15.44], [5.7, 0.9, 15.44], [0.0, 7.05, 15.59], [2.85, 3.02, 15.59], [2.85, 4.93, 15.75], [5.7, 5.15, 15.75], [5.7, 2.02, 17.02], [2.85, 0.0, 17.02], [4.28, 5.04, 17.02], [1.43, 5.04, 17.02], [1.27, 6.95, 17.02], [1.58, 3.13, 17.02], [4.43, 6.95, 17.02], [4.12, 3.13, 17.02], [0.0, 5.15, 18.29], [2.85, 4.93, 18.29], [2.85, 3.02, 18.44], [0.0, 7.05, 18.44], [5.7, 0.9, 18.6], [2.85, 1.12, 18.6], [2.85, 6.05, 19.87], [0.0, 4.03, 19.87], [1.43, 1.01, 19.87], [4.28, 1.01, 19.87], [4.12, 2.91, 19.87], [4.43, 7.16, 19.87], [1.58, 2.91, 19.87], [1.27, 7.16, 19.87], [2.85, 1.12, 21.14], [0.0, 0.9, 21.14], [0.0, 7.05, 21.29], [2.85, 3.02, 21.29], [2.85, 4.93, 21.45], [0.0, 5.15, 21.45], [5.7, 2.01, 22.75], [2.85, 7.96, 22.65], [4.28, 5.05, 22.74], [1.42, 5.06, 22.74], [1.24, 6.94, 22.7], [1.57, 3.14, 22.66], [4.44, 6.92, 22.71], [4.14, 3.15, 22.69], [5.69, 5.11, 24.04], [2.84, 4.92, 24.02], [2.85, 3.05, 24.03], [5.63, 6.98, 24.26], [5.62, 0.91, 24.38], [2.9, 1.15, 24.1], [2.74, 6.04, 25.84], [0.21, 4.09, 25.7], [1.52, 0.89, 25.29], [4.11, 0.89, 25.42], [4.16, 2.95, 25.61], [4.29, 7.18, 25.5], [1.5, 2.72, 25.32], [1.3, 7.22, 25.44], [2.73, 1.13, 26.71], [2.71, 3.0, 26.7], [1.89, 4.57, 26.89], [0.66, 6.74, 48.93], [3.52, 6.74, 48.57], [4.96, 0.69, 47.99], [1.95, 6.74, 47.45], [1.94, 0.69, 47.2], [0.15, 6.73, 46.36], [2.92, 6.74, 45.66], [4.71, 0.69, 44.93], [4.73, 6.74, 44.73], [2.08, 0.69, 43.87], [0.53, 6.75, 43.5], [3.57, 6.73, 43.1], [0.72, 4.72, 41.6], [3.38, 0.7, 41.21], [4.93, 6.74, 40.83], [1.88, 0.69, 39.95], [1.86, 6.73, 39.8], [0.02, 0.68, 39.09], [2.87, 4.72, 38.22], [4.71, 6.73, 37.52], [4.73, 4.71, 37.37], [2.08, 6.74, 36.48], [0.53, 0.7, 36.11], [3.57, 0.68, 35.72], [0.72, 6.73, 34.22], [3.38, 6.75, 33.82], [4.92, 0.69, 33.47], [1.87, 6.76, 32.61], [1.85, 0.7, 32.45], [0.11, 6.75, 31.55], [3.0, 6.79, 30.97], [4.71, 4.7, 30.13], [4.66, 6.73, 29.81], [1.82, 4.8, 29.5], [0.48, 6.77, 28.66], [3.33, 6.61, 28.36], [0.66, 2.71, 48.93], [3.52, 2.71, 48.57], [4.96, 4.72, 47.99], [1.95, 2.71, 47.45], [1.94, 4.72, 47.2], [0.15, 2.7, 46.36], [2.92, 2.71, 45.66], [4.71, 4.72, 44.93], [4.73, 2.71, 44.73], [2.08, 4.72, 43.87], [0.53, 2.72, 43.5], [3.57, 2.7, 43.1], [0.72, 0.69, 41.6], [3.38, 4.73, 41.21], [4.93, 2.71, 40.83], [1.88, 4.72, 39.95], [1.86, 2.7, 39.8], [0.02, 4.71, 39.09], [2.87, 0.69, 38.22], [4.71, 2.7, 37.52], [4.73, 0.68, 37.37], [2.08, 2.71, 36.48], [0.53, 4.73, 36.11], [3.57, 4.71, 35.72], [0.72, 2.7, 34.22], [3.38, 2.72, 33.82], [4.92, 4.73, 33.46], [1.89, 2.7, 32.6], [1.87, 4.72, 32.42], [0.09, 2.7, 31.62], [2.94, 2.66, 30.89], [4.67, 0.72, 29.95], [4.74, 2.71, 29.92], [1.99, 0.63, 29.23], [0.51, 2.67, 28.62], [3.41, 2.97, 28.35]], "relaxed_positions_A": [[3.7, 4.55, 7.07], [3.01, 3.0, 7.41], [2.93, 1.2, 7.28], [2.95, 5.98, 8.27], [5.48, 4.13, 8.33], [1.57, 0.89, 8.55], [4.17, 0.88, 8.69], [4.21, 2.74, 8.74], [4.38, 7.2, 8.59], [1.48, 2.97, 8.34], [1.4, 7.17, 8.48], [2.78, 1.15, 9.9], [0.07, 0.91, 9.61], [0.06, 6.99, 9.77], [2.87, 3.04, 10.04], [2.86, 4.9, 10.02], [0.0, 5.12, 9.99], [0.01, 1.99, 11.28], [2.85, 7.97, 11.38], [4.29, 5.06, 11.32], [1.42, 5.05, 11.3], [1.26, 6.92, 11.31], [1.56, 3.14, 11.34], [4.46, 6.94, 11.33], [4.14, 3.13, 11.39], [5.7, 5.15, 12.59], [2.85, 4.93, 12.59], [2.85, 3.02, 12.74], [5.7, 7.05, 12.74], [0.0, 0.9, 12.9], [2.85, 1.12, 12.9], [2.85, 6.05, 14.17], [5.7, 4.03, 14.17], [1.43, 1.01, 14.17], [4.28, 1.01, 14.17], [4.12, 2.91, 14.17], [4.43, 7.16, 14.17], [1.58, 2.91, 14.17], [1.27, 7.16, 14.17], [2.85, 1.12, 15.44], [5.7, 0.9, 15.44], [0.0, 7.05, 15.59], [2.85, 3.02, 15.59], [2.85, 4.93, 15.75], [5.7, 5.15, 15.75], [5.7, 2.02, 17.02], [2.85, 0.0, 17.02], [4.28, 5.04, 17.02], [1.43, 5.04, 17.02], [1.27, 6.95, 17.02], [1.58, 3.13, 17.02], [4.43, 6.95, 17.02], [4.12, 3.13, 17.02], [0.0, 5.15, 18.29], [2.85, 4.93, 18.29], [2.85, 3.02, 18.44], [0.0, 7.05, 18.44], [5.7, 0.9, 18.6], [2.85, 1.12, 18.6], [2.85, 6.05, 19.87], [0.0, 4.03, 19.87], [1.43, 1.01, 19.87], [4.28, 1.01, 19.87], [4.12, 2.91, 19.87], [4.43, 7.16, 19.87], [1.58, 2.91, 19.87], [1.27, 7.16, 19.87], [2.85, 1.12, 21.14], [0.0, 0.9, 21.14], [0.0, 7.05, 21.29], [2.85, 3.02, 21.29], [2.85, 4.93, 21.45], [0.0, 5.15, 21.45], [5.7, 2.01, 22.74], [2.85, 7.97, 22.64], [4.28, 5.05, 22.74], [1.42, 5.06, 22.73], [1.24, 6.94, 22.72], [1.57, 3.14, 22.67], [4.44, 6.92, 22.72], [4.14, 3.14, 22.7], [5.69, 5.11, 24.04], [2.84, 4.92, 24.03], [2.85, 3.05, 24.04], [5.64, 6.98, 24.26], [5.63, 0.92, 24.39], [2.9, 1.14, 24.12], [2.74, 6.02, 25.8], [0.21, 4.09, 25.7], [1.52, 0.89, 25.3], [4.12, 0.88, 25.44], [4.17, 2.94, 25.63], [4.3, 7.18, 25.52], [1.51, 2.73, 25.34], [1.3, 7.22, 25.46], [2.74, 1.13, 26.74], [2.72, 3.0, 26.71], [1.93, 4.58, 26.93], [0.65, 6.74, 48.97], [3.51, 6.74, 48.61], [4.95, 0.69, 48.03], [1.94, 6.74, 47.49], [1.93, 0.69, 47.24], [0.14, 6.73, 46.4], [2.92, 6.74, 45.7], [4.7, 0.69, 44.97], [4.72, 6.74, 44.77], [2.07, 0.69, 43.91], [0.53, 6.75, 43.54], [3.57, 6.73, 43.14], [0.71, 4.72, 41.64], [3.37, 0.7, 41.25], [4.92, 6.74, 40.87], [1.87, 0.69, 39.99], [1.85, 6.73, 39.84], [0.01, 0.68, 39.13], [2.86, 4.72, 38.27], [4.7, 6.73, 37.56], [4.72, 4.71, 37.41], [2.07, 6.74, 36.53], [0.53, 0.7, 36.15], [3.57, 0.68, 35.76], [0.71, 6.73, 34.26], [3.37, 6.75, 33.87], [4.9, 0.69, 33.46], [1.86, 6.75, 32.64], [1.84, 0.7, 32.53], [0.08, 6.75, 31.64], [2.99, 6.8, 31.03], [4.72, 4.7, 30.23], [4.68, 6.73, 29.9], [1.85, 4.79, 29.51], [0.5, 6.78, 28.75], [3.38, 6.61, 28.44], [0.65, 2.71, 48.97], [3.51, 2.71, 48.61], [4.95, 4.72, 48.03], [1.94, 2.71, 47.49], [1.93, 4.72, 47.24], [0.14, 2.7, 46.4], [2.92, 2.71, 45.7], [4.7, 4.72, 44.97], [4.72, 2.71, 44.77], [2.07, 4.72, 43.91], [0.53, 2.72, 43.54], [3.57, 2.7, 43.14], [0.71, 0.69, 41.64], [3.37, 4.73, 41.25], [4.92, 2.71, 40.87], [1.87, 4.72, 39.99], [1.85, 2.7, 39.84], [0.01, 4.71, 39.13], [2.86, 0.69, 38.27], [4.7, 2.7, 37.56], [4.72, 0.68, 37.41], [2.07, 2.71, 36.53], [0.53, 4.73, 36.15], [3.57, 4.71, 35.76], [0.71, 2.7, 34.26], [3.37, 2.72, 33.87], [4.9, 4.73, 33.46], [1.88, 2.7, 32.63], [1.87, 4.72, 32.48], [0.08, 2.7, 31.68], [2.94, 2.65, 30.94], [4.69, 0.72, 30.05], [4.74, 2.71, 29.96], [2.03, 0.63, 29.22], [0.53, 2.66, 28.69], [3.44, 2.96, 28.39]], "largest_force_eV_per_A": 0.073}, "notes_on_the_results": {"warnings": ["MgAl₂O₄'s bare levels, and so the dipole, are those of its partly filled plane, and may be far from a real surface's. So may the line-up, where the crystals hardly bond.", "In the slab of BaZnF₄, the elements' potentials have shifted from the bulk's by amounts that differ by 0.30 eV, and their mean places its edges."]}, "run_times": ["structure search with the learned potential PET-MAD and D3 (170 atoms): 766 s on 16 vCPUs (AMD EPYC).", "r²SCAN+rVV10 potentials and edges of a bulk crystal in our DFT code, 2 runs (12 to 14 atoms): 4 to 6 s each on 16 vCPUs (AMD EPYC).", "HSE06 band edges of a bulk crystal in our DFT code, 2 runs (12 to 14 atoms): 11 to 31 s each on 16 vCPUs (Intel Xeon).", "r²SCAN+rVV10 relaxation of a slab in our DFT code, 3 runs (72 to 170 atoms): 107 to 612 s each on 16 vCPUs (Intel Xeon).", "r²SCAN+rVV10 single point of a slab in our DFT code, 3 runs (72 to 170 atoms): 43 to 332 s each on 16 vCPUs (AMD EPYC, Intel Xeon)."]}